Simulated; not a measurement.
{"title": "V dissolved in Ti₂AlN", "series": ["Guests in Ti₂AlN, between the sites", "Guests in Ti₂AlN, on the Al site", "Guests in Ti₂AlN, on the Ti site", "V in conducting nitrides, between the sites", "V in conducting nitrides, on a metal's site"], "method": "Plane-wave PAW DFT in our DFT code, in a neutral periodic cell of the ideal crystal, of fixed size, at 0 K, with no zero-point energy or spin–orbit coupling. The learned potential PET-OMat-S 1.0 proposed starting structures, and gives none of the values. r²SCAN relaxed them with quicker settings: a 2×2×2 k-mesh, a smearing of 0.2 eV, coarser grids, larger cores for a host's late metals, and plane waves that fade out around 390 eV. r²SCAN's energies are single points at those structures, on a 6×6×5 mesh (interpolated from a coarser one) with that cutoff at 510 eV and a search for lower electronic and magnetic states, and are extrapolated from a smearing of 0.1 eV to none. PBEsol, RPBE and optB86b-vdW gave single points on the coarse mesh, with spin only where r²SCAN has moments and with those structures stretched to each one's own lattice, and take r²SCAN's correction for the mesh.", "definitions": "A solution energy is that of putting one guest atom in the crystal, and is positive where that costs energy. The guest comes from body-centred cubic V. A removed host atom joins its own pure element (hexagonal close-packed Ti; face-centred cubic Al; N₂ gas), so energies for different sites aren't for one equilibrium. A relaxation volume is by how much the defect would swell the crystal at a fixed shape (which the bulk modulus also assumes), from the cell's pressure. The strain energy is roughly what that swelling would take off the solution energy, and hasn't been taken off.", "known_errors": "These solution energies haven't been checked against measurements. In tests, a final mesh 1.6 times as dense moved 9 solution energies by 0.03 eV on average (0.9% of their size, and 0.06 eV at most). Cells of twice the size moved 15 solution energies by 0.05 eV on average (1.4% of their size, and 0.19 eV at most). VASP in our DFT code's place moved 9 solution energies by 0.01 eV on average (0.3% of their size, and 0.03 eV at most).", "host": {"name": "Ti₂AlN", "structure": "layered MAX phase", "space_group": "P6_3/mmc (194)", "r²SCAN lattice constants, Å": [2.977, 2.977, 13.621], "r²SCAN bulk modulus, GPa": 167, "supercell": "128 sites, at least 11.91 Å from their images", "formation energy, eV per atom": {"r²SCAN": -1.3, "PBEsol": -1.29, "RPBE": -1.07, "optB86b-vdW": -1.28}, "r²SCAN mean Bader charges, e": {"Ti": 1.36, "Al": -0.84, "N": -1.88}}, "sites": {"on the Ti site": {"solution energy, eV": {"against pure Ti": {"r²SCAN": 0.84, "PBEsol": 0.81, "RPBE": 0.77, "optB86b-vdW": 0.82}}, "agreement": "r²SCAN, PBEsol, RPBE and optB86b-vdW put it from 0.77 to 0.84 eV, a spread of 8% of r²SCAN's value.", "in r²SCAN": {"guest's nearest atoms' distances, Å": {"N": [2.05, 2.05, 2.06]}, "guest's Bader charge, e": 0.93, "guest's Bader volume, Å³": 11.5, "guest's moment, μB": 0.0, "relaxation volume, Å³": -3.7, "those distances in the perfect crystal, Å": {"N": [2.08, 2.08, 2.08]}, "guest's distance from the site, Å": 0.02, "largest move of a host atom, Å": 0.05, "strain energy of the fixed cell, eV": 0.0, "atoms around the guest (x y z from it, Å)": "N -0.01 1.70 1.14; N 1.47 -0.86 1.14; N -1.48 -0.86 1.14; Al 1.45 0.84 -2.24; Al -0.01 -1.68 -2.24; Al -1.46 0.84 -2.24; Ti 1.47 0.85 2.30; Ti -1.49 0.85 2.30; Ti -0.01 -1.72 2.30; Ti 2.96 0.00 -0.03; Ti 1.48 2.56 -0.03; Ti 1.48 -2.57 -0.03; Ti -1.48 2.57 -0.03; Ti -1.48 -2.57 -0.03; Ti -2.96 0.00 -0.03"}}, "on the Al site": {"solution energy, eV": {"against pure Al": {"r²SCAN": 1.19, "PBEsol": 1.52, "RPBE": 1.34, "optB86b-vdW": 1.48}}, "agreement": "r²SCAN, PBEsol, RPBE and optB86b-vdW put it from 1.19 to 1.52 eV, a spread of 28% of r²SCAN's value.", "in r²SCAN": {"guest's nearest atoms' distances, Å": {"Ti": [2.82, 2.82, 2.82, 2.82, 2.82, 2.82], "Al": [2.93, 2.93, 2.94, 2.94, 2.94, 2.94]}, "guest's Bader charge, e": -0.4, "guest's Bader volume, Å³": 18.5, "guest's moment, μB": 1.87, "relaxation volume, Å³": 0.3, "guest's moment in the other methods, μB": {"PBEsol": 0.0, "RPBE": 1.27, "optB86b-vdW": 0.45}, "those distances in the perfect crystal, Å": {"Ti": [2.82, 2.82, 2.82, 2.82, 2.82, 2.82], "Al": [2.98, 2.98, 2.98, 2.98, 2.98, 2.98]}, "guest's distance from the site, Å": 0.01, "largest move of a host atom, Å": 0.04, "strain energy of the fixed cell, eV": 0.0, "atoms around the guest (x y z from it, Å)": "Ti 1.47 -0.85 2.25; Ti 0.00 1.70 2.25; Ti 0.00 1.70 -2.25; Ti 1.47 -0.86 -2.25; Ti -1.48 -0.85 2.24; Ti -1.48 -0.85 -2.25; Al 1.46 2.55 0.00; Al 2.93 -0.01 0.00; Al -1.47 2.54 0.00; Al 1.47 -2.54 0.00; Al -2.94 -0.01 0.00; Al -1.48 -2.54 0.00"}}, "added, as an interstitial": {"solution energy, eV": {"r²SCAN": 3.03, "PBEsol": 3.32, "RPBE": 3.1, "optB86b-vdW": 3.17}, "agreement": "r²SCAN, PBEsol, RPBE and optB86b-vdW put it from 3.03 to 3.32 eV, a spread of 10% of r²SCAN's value.", "in r²SCAN": {"form": "The guest lies off the sites, 0.88 Å from the nearest. Empty or shared site: Al (0.9 Å from the guest). An atom of Al lies off the sites, 2.31 Å from the guest.", "guest's nearest atoms' distances, Å": {"Al": [2.31, 2.43, 2.67, 2.7], "Ti": [2.54, 2.54, 2.89, 2.89]}, "guest's moment, μB": 1.8, "relaxation volume, Å³": 12.8, "guest's moment in the other methods, μB": {"PBEsol": 0.0, "RPBE": 0.85, "optB86b-vdW": 0.0}, "atoms around the guest (x y z from it, Å)": "Al 2.21 -0.68 0.00; Al -2.43 0.13 0.00; Ti -0.64 0.95 -2.27; Ti -0.64 0.95 2.27; Al -0.62 -2.59 0.00; Al -0.65 2.62 0.00; Ti 0.88 -1.65 2.21; Ti 0.88 -1.65 -2.21; Ti 2.36 0.93 2.21; Ti 2.36 0.93 -2.21; Ti -2.08 -1.61 2.20; Ti -2.08 -1.61 -2.20", "strain energy of the fixed cell, eV": 0.05}}}, "run_times": ["r²SCAN relaxation of the perfect supercell, in our DFT code (128 atoms): 70 s on 16 vCPUs (AMD EPYC).", "r²SCAN single points at the full cutoff, on the fine mesh with a search for lower electronic states, and on the coarse mesh, in our DFT code (128 atoms): 373 s on 32 vCPUs (AMD EPYC).", "single points in PBEsol, RPBE, optB86b-vdW, in our DFT code (128 atoms): 147 s on 8 vCPUs (AMD EPYC).", "relaxations of a reference crystal or molecule in each functional, in our DFT code, 10 runs (1 to 8 atoms): 6 to 39 s each on 8 vCPUs (AMD EPYC, Intel Xeon).", "a search for single sites' forms with the learned potential PET-OMat-S 1.0, which only proposes structures, 2 runs (128 atoms): 56 to 71 s each on 4 vCPUs (AMD EPYC).", "r²SCAN relaxations of one site, in our DFT code, 2 runs (128 atoms): 531 to 582 s each on 8 vCPUs (AMD EPYC 9755, Intel Xeon 6975P-C).", "r²SCAN single points at the full cutoff, on the fine mesh with a search for lower electronic states, and on the coarse mesh, in our DFT code, 6 runs (128 to 129 atoms): 35 to 50 s each on one H100.", "single points in PBEsol, RPBE, optB86b-vdW, in our DFT code, 3 runs (128 to 129 atoms): 15 to 109 s each on one H100.", "a search for forms and paths with the learned potential PET-OMat-S 1.0, which only proposes structures, 2 runs (129 atoms): 1,382 to 1,561 s each on 8 vCPUs (AMD EPYC).", "a stretch of the search for the lowest path, which is many r²SCAN relaxations and elastic bands, in our DFT code (129 atoms): 1,066 s on one H100."]}